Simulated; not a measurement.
{"formula": "Na4RuN3", "space_group": "Cc", "property": "a calculation that gave no result", "of": {"calculation": "magnetocrystalline anisotropy", "settings": {"functional": "r2SCAN", "self-consistent": false}}, "method": {"name": "magnetocrystalline anisotropy, for the crystal as relaxed in r²SCAN", "program": "dft"}, "notes": ["The remaining notes are on the crystal's structure and ground state.", "r²SCAN can choose the wrong magnetic order, or give one to a crystal that really has none."], "caution": "The crystal's structure or ground state is in some doubt; see the notes after the results.", "structure": {"cell": {"a": 10.839, "b": 5.959, "c": 8.662, "beta": 114.22}, "sites": [["Na", "4a", 0, 0.1526, 0], ["Na", "4a", 0.0783, 0.3087, 0.678], ["Na", "4a", 0.1921, 0.1678, 0.4074], ["Na", "4a", 0.279, 0.3274, 0.0711], ["Ru", "4a", 0.4074, 0.1541, 0.79], ["N", "4a", 0.0623, 0.4982, 0.9166], ["N", "4a", 0.2496, 0.0159, 0.6961], ["N", "4a", 0.4471, 0.4279, 0.7417]], "relaxed_in": "r²SCAN", "starting_structure": "a guess, made by putting other elements into another crystal's structure, and relaxing or resizing it with learned potentials"}, "ground_state": {"method": "r²SCAN", "program": "dft", "energy_above_hull_meV_per_atom": 0, "magnetic_order": "antiferromagnetic"}, "notes_on_the_results": {"notes": ["The anisotropy is not settled, since second variation couldn't be solved, and self-consistent runs alone aren't made for an order of so low a symmetry. The finest k-mesh has 60 points, with a smearing of 0.05 eV.", "The remaining notes are on the crystal's structure and ground state.", "Without a U, the gap in r²SCAN of a compound with moments on an open d shell can be several times too narrow.", "The ground state leaves out spin–orbit coupling, which is strong on Ru, and can change or remove the moments, and with them the order and any gap."]}, "run_times": {"this_calculation": ["r²SCAN single point with force-theorem magnetic anisotropy, stopped by an error (16 atoms, 60 k-points, spin-polarised): 45 s on 16 vCPUs (AMD EPYC).", "r²SCAN single point (16 atoms, 60 k-points, spin-polarised): 31 s on 16 vCPUs (Intel Xeon).", "pymatgen, Ewald sums of magnetic dipoles: 1 s on 4 vCPUs (Intel Xeon).", "Together these used 20 vCPU-minutes."]}}